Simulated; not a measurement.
{"formula": "Rb2LiCmI6", "space_group": "Fm-3m", "property": "magnetic ground state among collinear orders", "method": {"name": "r²SCAN+rVV10", "program": "dft", "known_error": "On compounds of Ce, Yb and the actinides in our tests, it told rightly whether a magnet has a net moment or is an antiferromagnet in 29 of 41, and gave moments to 30 of 43 that have no magnetic order."}, "notes": ["The moments are spins alone, and a site's is that within a sphere whose radius is about 0.4 of its atom's shortest bond.", "The values with spin–orbit coupling rest on a further run, with no atom moved and the spins started along c. All the others leave it out.", "Nearly all the compounds of Cm from which the hull is built are copies of like elements' compounds, so a missing competing phase is likelier than usual.", "The gap of a halide in r²SCAN+rVV10 is typically 25 to 35% too narrow, by our tests.", "With spin–orbit coupling a gap in r²SCAN+rVV10 is usually too narrow, so it needn't be nearer the real one than the gap without."], "caution": "Some of these results are doubtful; see the notes after them.", "values": {"magnetic_order": "antiferromagnetic", "kind_of_order_is_decided_in_this_method": false, "net_moment_μB_per_formula_unit": 0.0, "site_moments_μB": {"Cm": [6.8, -6.8]}, "with_spin_orbit": {"sizes_of_spin_moments_μB": {"Cm": 6.64}}, "without_it_on_the_same_k_points": {"sizes_of_spin_moments_μB": {"Cm": 6.8}}, "list_of_orders": [{"order": "the ground state's order (spins opposed in 2/3 of the Cm–Cm pairs at 8.41 Å)", "energy_meV_per_magnetic_atom": -0.3}, {"order": "spins opposed in half of the Cm–Cm pairs at 8.41 Å", "energy_meV_per_magnetic_atom": -0.3}, {"order": "parallel spins", "energy_meV_per_magnetic_atom": 0}]}, "structure": {"cell": {"a": 11.891}, "sites": [["Rb", "8c", 0.25, 0.25, 0.25], ["Li", "4a", 0, 0, 0], ["Cm", "4b", 0.5, 0.5, 0.5], ["I", "24e", 0.2445, 0, 0]], "relaxed_in": "r²SCAN+rVV10", "starting_structure": "a guess, made by putting other elements into another crystal's structure, with its cell estimated from like compounds, by learned potentials and a fit to DFT's volumes"}, "ground_state": {"method": "r²SCAN+rVV10", "program": "dft", "energy_above_hull_meV_per_atom": 51}, "notes_on_the_results": {"notes": ["By their coarse meshes of k-points, the list's energies can be several meV off.", "The magnetic order is undecided, since the lowest states are too close to rank with confidence. One of them has a net moment of 7.0 μB per formula unit, and the values are for another. Spins are opposed in 2/3 of the Cm–Cm pairs at 8.41 Å and in none at 11.89 Å. The spins form alternating (100) layers, 5.9 Å apart. With its spins parallel, the net moment is 7.00 μB per formula unit, which counts the spin outside the spheres too. The spins lie 8.4 Å or more apart and hardly couple, so they would be paramagnetic at all but the lowest temperatures.", "This is the lowest state found from three collinear starts. The list's distances and energies, per Cm, are from rougher runs with fewer k-points, on the structure relaxed from parallel spins. With the full k-points, and relaxed only where that promised a gain, this state lies 0.4 meV per Cm below parallel spins. Relaxing this order promised next to no gain, so its structure is the one to which the parallel start relaxed.", "The ground state's band edges weren't searched for again with spin–orbit coupling, so its gap with that may be too wide."]}}